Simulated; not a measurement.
{"reaction": "RhCl(CO)2 + HBr → RhBr(CO)2 + HCl", "what": "Protolysis in the gas: the Br of HBr takes the place of Cl on Rh, and that leaves with its H.", "about": "One reaction of two uncharged molecules in the gas. The first is a precursor for atomic layer or chemical vapour deposition, a fragment of one or the product of its earlier exchanges, and the other a co-reactant, etchant, by-product or radical that it may meet. Such reactions run where doses overlap, and are only analogues of those on a surface. The reaction was listed by rule, so the same pair may react faster in another way, and its molecules may never have been made. Each is taken as a monomer, though some, such as BH3 and many of Al's, dimerise. Formulas show which atoms are joined, and no multiple bonds.", "method": {"program": "PySCF 2.15.1, in Gaussian basis sets with density fitting. Elements beyond Kr have scalar-relativistic core potentials, and lighter ones no relativity.", "search": "The learned potential OrbMol-v2 searched each molecule's shapes, conformers and spins. It sought the path from random guesses with the bonds half made, and by drawing the free molecules together, and followed each saddle down on both sides. Isomers of one complex are taken to interconvert freely.", "structures": "The lowest few forms of each molecule and the lowest path's saddles were relaxed in ωB97X-D3(BJ), in def2-TZVP with def2-SVP on C and H. So were that path's intermediates, and the reactants' complex and the deepest one where the potential binds them by over 34 kJ/mol, in one whole spin. That functional also gave the harmonic vibrations (by finite differences), the dipoles, the Mayer bond orders and the Hirshfeld charges, whose free atoms are spherical, spin-restricted Hartree–Fock ones.", "energies": "Single points on those structures in def2-TZVPD, with no counterpoise correction. ωB97M-V is the main method, and each molecule has the spin that is lowest in it. Open shells are unrestricted, and so is a singlet saddle, pair's complex or molecule with a partly filled d shell, where ωB97X-D3(BJ) finds that lower. Those states were tested for stability only in that functional, from which the others start. The d⁰ molecules of Cr, Ru and Os were tested too, unless a doubt says otherwise, but are taken as open shells only where all four functionals prefer that by 8 kJ/mol or more, since exact exchange favours it. Other singlet molecules are restricted and untested. r²SCAN has no exact exchange, and usually puts barriers too low. Spin–orbit coupling is left out, but for the levels of free O, OH and halogen atoms, which are from separate first-order PBE0 runs in our DFT code.", "CCSD(T)": "On restricted Hartree–Fock orbitals with a frozen core, in def2-TZVPP, plus MP2's change on going to def2-QZVPP. It isn't extrapolated to a complete basis. Transition metals' outer s and p shells, and the d shells of Ga to Br and In to I, are correlated in these valence bases with no counterpoise correction, which overbinds their saddles and complexes (by up to 26 kJ/mol, or 39%, in a few tests in MP2).", "thermal_terms": "Ideal gases at 1 bar, of rigid rotors with unscaled harmonic vibrations, each in one conformer. The entropy of modes under about 100 cm⁻¹ is damped by Grimme's formula. All the methods share these terms.", "rates": "Transition-state theory from the free reactants over each saddle, with Eckart's tunnelling. That is in series with their meeting, as hard spheres 5 Å across, and with the products' parting, by detailed balance with such a meeting (or for a single product, with its falling apart at kT/h). They're forward rates, in the limit of high pressure, with any complex in a steady state. An error of 10 kJ/mol changes one eightfold at 300 °C. The shared entropies' error can be tenfold too, and isn't in the spread."}, "known_errors": ["Against measurements on small molecules, ωB97M-V missed three of our five marks. Its reaction enthalpies are off by 7 kJ/mol on average (8%) in 27 cases with no transition metal, which passed, and by 20 (24%) in 14 with one, which missed. Its 16 rates of abstraction are off threefold on average, which passed. Its 12 other rates are off twentyfold, and their changes between like cases by 106%, which missed. The worst are its only two of transition metals: Ti(NMe2)4 with NH3 is ten million times too slow, for no known reason, and Fe(CO)4 with H2, which changes spin, 20,000 times too fast. Its 20 activation energies are off by 7 kJ/mol (42%), which missed. In that order CCSD(T), which lacks that Ti case, is off by 6%, 16%, elevenfold, eightfold and 21%. Four more cases have no calculated rate. Nearly all the rates are of silanes and germanes, and none is of Mo, W, Ru, Rh or Ir, nor of an exchange between centres, a silylation, an addition to an oxo or a transfer of O.", "In 47 random cases with a rate, most of them small, a separate search from other random starts gave one over ten times higher in 1 (2%), by 300,000 times, and over ten times lower in 2.", "DFT refines only the potential's lowest saddle for a stage, unless that fails. "], "molecules": {"RhCl(CO)2": {"spin": "singlet", "reacting_bonds": ["Rh–Cl 2.24 Å, order 0.84"], "charges_e": ["Rh +0.27"], "dipole_D": 3.4, "symmetry_number": 1}, "HBr": {"spin": "singlet", "reacting_bonds": ["H–Br 1.42 Å, order 0.99"], "dipole_D": 0.95, "symmetry_number": 1}, "RhBr(CO)2": {"spin": "singlet", "reacting_bonds": ["Rh–Br 2.37 Å, order 0.84"], "charges_e": ["Rh +0.24"], "dipole_D": 3.34, "symmetry_number": 1}, "HCl": {"spin": "singlet", "reacting_bonds": ["H–Cl 1.28 Å, order 0.99"], "dipole_D": 1.26, "symmetry_number": 1}}, "reaction_enthalpy_at_298_K_kJ_mol": {"ωB97M-V": -17.8, "PW6B95-D3(BJ)": -18.8, "PBE0-D3(BJ)": -19.1, "r²SCAN-D4": -16.3, "CCSD(T)": -20.5, "range": "4.2 kJ/mol, 23% of their mean size", "signs": "agree"}, "of_which_zero_point_kJ_mol": 0.8, "reaction_entropy_at_298_K_J_mol_K": -2.1, "ωB97M-V_reaction_free_energy_at_1_bar_kJ_mol": {"100 °C": -16.9, "200 °C": -16.6, "300 °C": -16.2, "400 °C": -15.8}, "paths": [{"whole_spin": "singlet", "tries": 64, "path": "The lowest found. A lower one may exist.", "stages": [{"no_barrier": "On the potential the free reactants can fall together into the products' complex with no barrier. ωB97X-D3(BJ) single points at 27 places on that approach, from +1 to -117 kJ/mol over those molecules in their lowest spins, show none over 4 kJ/mol, though one between two of them wouldn't show, and that functional and basis tend to bind more than ωB97M-V does."}], "lowest_complexes_found": [{"what": "the products' complex", "enthalpy_over_the_free_reactants_at_298_K_kJ_mol": {"ωB97M-V": -94.6, "PW6B95-D3(BJ)": -92.3, "PBE0-D3(BJ)": -96.9, "r²SCAN-D4": -95.0, "range": "4.6 kJ/mol, 5% of their mean size", "signs": "agree"}, "entropy_at_298_K_J_mol_K": -143.5, "parting": ["Rh–Cl 2.45 Å, order 0.41", "H–Br 2.25 Å, order 0.12"], "forming": ["Rh–Br 2.46 Å, order 0.66", "H–Cl 1.32 Å, order 0.84"], "charge_on_the_first_reactants_atoms_e": 0.17}]}], "rates": {"no_saddle": "The methods enter only by the reaction's free energy, so their agreement says nothing of the rate's error.", "°C": [100, 200, 300, 400], "log10_rate_constant_cm3_per_molecule_and_s": {"ωB97M-V": [-9.5, -9.5, -9.5, -9.4], "PW6B95-D3(BJ)": [-9.5, -9.5, -9.4, -9.4], "PBE0-D3(BJ)": [-9.5, -9.5, -9.4, -9.4], "r²SCAN-D4": [-9.5, -9.5, -9.5, -9.4], "CCSD(T)": [-9.5, -9.5, -9.4, -9.4], "range": [0.0, 0.0, 0.1, 0.0]}, "ωB97M-V_log10_chance_per_collision": [0.0, 0.0, 0.0, 0.0], "ωB97M-V_limited_at_300_°C_by": "the reactants' meeting, so this is only a ceiling, and the need to line up can make the real rate far lower"}, "run_times": ["search over shapes, conformers and spins, with the learned potential OrbMol-v2, 4 runs (2 to 6 atoms): 10 to 28 s each on 4 vCPUs (AMD EPYC).", "ωB97X-D3(BJ) relaxations and vibrations, and single points in four functionals, in PySCF, 2 runs (6 atoms): 1,587 to 1,873 s each on 16 vCPUs (AMD EPYC).", "ωB97X-D3(BJ) relaxations and vibrations, and single points in four functionals, in PySCF, 2 runs (2 atoms): 8 to 10 s each on 4 vCPUs (AMD EPYC).", "search for a reaction's path, with the learned potential OrbMol-v2 (8 atoms): 223 s on 16 vCPUs (AMD EPYC).", "ωB97X-D3(BJ) single points along a path, in PySCF (8 atoms): 802 s on 8 vCPUs (Intel Xeon).", "ωB97X-D3(BJ) relaxation of a complex, its vibrations, and single points in four functionals, in PySCF, 2 runs (8 atoms): 466 to 1,205 s each on 8 vCPUs (AMD EPYC, Intel Xeon).", "CCSD(T) in a triple-zeta basis, and MP2 in that and a quadruple-zeta one, in PySCF (6 atoms): 564 s on 8 vCPUs (AMD EPYC).", "CCSD(T) in a triple-zeta basis, and MP2 in that and a quadruple-zeta one, in PySCF, 2 runs (2 atoms): 4 to 6 s each on 4 vCPUs (AMD EPYC).", "CCSD(T) in a triple-zeta basis, and MP2 in that and a quadruple-zeta one, in PySCF (6 atoms): 650 s on 16 vCPUs (AMD EPYC)."]}